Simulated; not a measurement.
{"material": "Fm-3m Ir(100) on I4/mmm Sr₂ZnN₂(001)", "family": "metals on semiconductors and insulators", "design": {"substrate": "Sr2ZnN2", "film": "Ir", "fit": 1}, "method": "One abrupt interface between two stoichiometric slabs in vacuum, at 0 K, with the film strained to the substrate. Indices are on the axes of each space group's standard setting. Each crystal was relaxed beforehand in r²SCAN+rVV10 in VASP. The learned potential PET-MAD ranked its faces and endings, and with D3 chose the arrangement, and but for magnetic metals and some other magnets set the film's thinning and inner displacements and each slab's far face, which DFT holds as they are. r²SCAN+rVV10 in our DFT code (PAW, 480 eV, dipole correction) relaxed up to 6 Å on each side of the interface, and the same atoms of each slab alone, for up to three pairs of endings. The values are those of the pair with the highest work of separation less the cost of its two cuts, which is the potential's less what the bare slabs gain in DFT. Band edges are those of the unstrained bulk crystals in HSE06, plus any spin–orbit shift from r²SCAN in VASP, lined up by the atoms' potentials in each slab's middle, and followed to the interface along any field there.", "check_against_measurements": {"summary": "The barriers were compared with published measurements on 249 pairs, whatever face was measured and with a pair's two barriers related by its measured gap, and were 0.45 eV off for electrons and 0.53 for holes (root mean square), with the largest misses on wide gaps. Their differences between two substrates under one metal beat predicting none, though for electrons only narrowly without the gaps of over 5 eV, but those between two metals on one substrate didn't: they were 0.44 eV off against 0.38, though 70% of those measured at 0.2 eV or more had the right sign. The works were compared with those of 62 pairs, mostly from liquid drops on ceramics or glass and then raised by 28% (the median by which the solid metals' calculated surface energies exceed their liquids' measured surface tensions), and were 0.76 J/m² too high on average, most of all on nitrides, SiC and diamond, and their differences were worse than predicting none (1.04 against 0.54 J/m²). The dipole is unchecked. Where two metals' barriers were calculated to differ by 0.65 eV or more, the measured difference was typically a third of that, so a ranking of metals is the calculation's, and may not hold in real contacts. The 25 electron barriers that were calculated at 0.6 eV or less, with 1.5 eV or more for holes, were 0.5 eV too low on average. About a fifth of the library was added after this comparison: most of its magnets, ordered alloys and semimetals, every crystal of over 24 atoms, and those with Pr, Nd or a noble gas. Eleven electron barriers with those metals, seven of them Cr's, were then 0.77 eV off, or 0.43 without Cr on BN, which was 2.2 eV too low. Three more were stopped unfinished.", "properties": {"electron barrier": {"bar": "missed, with an error in a change of substrate of 0.63 eV, against a bar of 0.40 and 1.31 for predicting no change", "least_change_taken_as_resolved": "0.65 eV"}, "hole barrier": {"bar": "missed, with an error in a change of substrate of 0.80 eV, against a bar of 0.40 and 1.71 for predicting no change", "least_change_taken_as_resolved": "0.8 eV"}}, "failed": {"a barrier's change between two metals on one substrate": "an error of 0.44 eV, against a bar of 0.40 and 0.38 for predicting no change", "work of separation": "an error in a change of 1.04 J/m², against a bar of 0.45 and 0.54 for predicting no change"}}, "known_limit": "Against measurements of liquid metals on crystals with a gap, this method's works of separation did worse than predicting no change. They are those of ideal, clean faces, and can be many times the measured ones, above all on diamond, SiC and nitrides. Our DFT code often warns that a k-mesh, which is shifted off Γ, lacks the crystal's symmetry. For 107 bulk crystals with that warning, the HSE06 gaps were within 0.1 eV of VASP's. Its effect on the slabs is untested.", "warnings": ["Nothing tests how far the two crystals would react in time, or whether this interface could be grown. Other faces, endings or oxygen contents can give very different values."], "caution": "Some of these results are doubtful; see the notes after them.", "substrate": {"formula": "Sr2ZnN2", "space_group": "I4/mmm", "lattice_lengths_A": [3.841, 3.841, 12.784], "face": "(001)", "cells_in_the_ending": 1, "outer_planes_before_relaxing": "SrN, Zn at 2.0 Å", "on_the_relaxed_bare_face": "each element's outermost atom lies at a depth of 0.0 Å for Sr, 0.2 Å for N and 2.1 Å for Zn", "hse06_gap_eV": 1.62, "r2scan_rvv10_gap_without_spin_orbit_coupling_eV": 1.08, "spin_orbit_coupling_included": true, "bare_ionisation_energy_eV": 2.22, "bare_electron_affinity_eV": 0.6}, "film": {"formula": "Ir", "space_group": "Fm-3m", "lattice_lengths_A": [3.833, 3.833, 3.833], "face": "(100)", "cells_in_the_ending": 1, "outer_planes_before_relaxing": "Ir, Ir at 1.9 Å", "note": "The lattice lengths are the unstrained crystal's, and the bare levels the strained film's.", "bare_work_function_eV": 5.7}, "fit": "2 cells of Ir(100) on 1 of Sr₂ZnN₂(001), with [010] along [010], in 14.8 Å² and 34 atoms; the film is strained by +0.2% and +0.2% in the plane and −0.1% along its normal", "values": {"electron_barrier_eV": 1.29, "hole_barrier_eV": 0.33, "work_of_separation_J_per_m2": 1.51, "shortest_distance_across_A": 3.47, "interface_dipole_eV": 3.81}, "standard_errors": {"electron_barrier_eV": 0.2, "hole_barrier_eV": 0.2, "interface_dipole_eV": 0.2}, "definitions": {"electron_barrier_eV": "The substrate's conduction edge less the Fermi level.", "hole_barrier_eV": "The Fermi level less the substrate's valence edge.", "work_of_separation_J_per_m2": "The energy to part the interface into two relaxed slabs, with the film still strained.", "shortest_distance_across_A": "The shortest distance between an atom of the substrate and one of the film.", "interface_dipole_eV": "How far joining raises the film's levels against the substrate's, from where a common vacuum level puts them.", "standard_errors": "Rough allowances for tied endings, a field in a slab, charge in r²SCAN's bands or a semimetal's gap on the k-mesh. They aren't statistical, and leave out the method's own error."}, "search": ["the learned potential PET-MAD, with D3's dispersion, relaxed 32 placings, and has a work of separation of 1.30 J/m² for this one", "Sr₂ZnN₂ ends, before relaxing and in one cell of its face, in SrN, Zn at 2.0 Å"], "other_endings": [], "bonding": "shortest distance across 3.47 Å (Ir–Sr, the film's atom first); contacts within 1.17 times their covalent radii and 0.7 Å of both atoms' shortest: Ir–Sr 27.1 per nm² at 3.47–3.51 Å", "structure": {"cell_A": [[3.841, 0.0, 0.0], [0.0, 3.841, 0.0], [0.0, 0.0, 51.2]], "symbols": "Sr N Zn N Sr Sr N Zn N Sr Sr N Zn N Sr Sr N Zn N Sr Ir Ir Ir Ir Ir Ir Ir Ir Ir Ir Ir Ir Ir Ir", "substrate_atoms": 20, "positions_from_the_learned_potential_A": [[0.01, 0.0, 6.71], [1.92, 1.92, 7.0], [1.92, 1.92, 8.82], [1.92, 1.92, 10.65], [3.84, 3.84, 10.83], [1.92, 1.92, 13.17], [3.84, 3.84, 13.37], [3.84, 3.84, 15.2], [3.84, 3.84, 17.02], [1.92, 1.92, 17.22], [3.84, 3.84, 19.57], [1.92, 1.92, 19.76], [1.92, 1.92, 21.59], [1.92, 1.92, 23.42], [3.84, 3.84, 23.61], [1.92, 1.92, 25.99], [3.84, 0.0, 26.09], [0.01, 3.83, 27.92], [0.02, 3.81, 29.7], [1.95, 1.87, 30.24], [0.04, 1.85, 44.49], [0.04, 3.77, 42.67], [0.04, 1.85, 40.74], [0.04, 3.77, 38.81], [0.04, 1.85, 36.89], [0.04, 3.77, 34.95], [0.04, 1.85, 33.14], [1.96, 3.77, 44.49], [1.96, 1.85, 42.67], [1.96, 3.77, 40.74], [1.96, 1.85, 38.81], [1.96, 3.77, 36.89], [1.96, 1.85, 34.97], [1.96, 3.77, 33.14]], "relaxed_positions_A": [[0.01, 0.0, 6.71], [1.92, 1.92, 7.0], [1.92, 1.92, 8.82], [1.92, 1.92, 10.65], [3.84, 3.84, 10.83], [1.92, 1.92, 13.17], [3.84, 3.84, 13.37], [3.84, 3.84, 15.2], [3.84, 3.84, 17.02], [1.92, 1.92, 17.22], [3.84, 3.84, 19.57], [1.92, 1.92, 19.76], [1.92, 1.92, 21.59], [1.92, 1.92, 23.42], [3.84, 3.84, 23.61], [1.92, 1.92, 25.99], [3.84, -0.0, 26.1], [0.01, 3.83, 27.93], [0.02, 3.81, 29.71], [1.94, 1.89, 30.29], [0.04, 1.85, 44.53], [0.04, 3.78, 42.71], [0.04, 1.86, 40.79], [0.04, 3.78, 38.86], [0.04, 1.86, 36.97], [0.04, 3.78, 35.01], [0.04, 1.86, 33.2], [1.96, 3.77, 44.53], [1.96, 1.85, 42.71], [1.96, 3.78, 40.79], [1.96, 1.86, 38.86], [1.96, 3.78, 36.97], [1.96, 1.86, 35.02], [1.96, 3.78, 33.2]], "largest_force_eV_per_A": 0.025}, "notes_on_the_results": {"warnings": ["Alone, the slab of Sr₂ZnN₂ has states deep in its gap, as a face that isn't fully reconstructed does. Its bare levels, the dipole and the work may therefore be far from a real surface's, and so may the line-up where the crystals hardly bond.", "The Fermi level has reached r²SCAN's own valence band, whose carriers hold it back, so the barriers are less sure. The edges are read just behind the relaxed atoms."]}, "run_times": ["structure search with the learned potential PET-MAD and D3 (34 atoms): 61 s on 16 vCPUs (AMD EPYC).", "r²SCAN+rVV10 potentials and edges of a bulk crystal in our DFT code (5 atoms): 4 s on 16 vCPUs (AMD EPYC).", "HSE06 band edges of a bulk crystal in our DFT code (5 atoms): 6 s on 16 vCPUs (AMD EPYC).", "r²SCAN+rVV10 relaxation of a slab in our DFT code, 3 runs (14 to 34 atoms): 20 to 126 s each on 16 vCPUs (AMD EPYC).", "r²SCAN+rVV10 single point of a slab in our DFT code, 3 runs (14 to 34 atoms): 14 to 123 s each on 16 vCPUs (AMD EPYC)."]}